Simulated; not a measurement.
{"material": "Fm-3m Pt(111) on C2/c Y₂SiO₅(11-1)", "family": "metals on semiconductors and insulators", "design": {"substrate": "Y2SiO5", "film": "Pt", "fit": 1}, "method": "One abrupt interface between two stoichiometric slabs in vacuum, at 0 K, with the film strained to the substrate. Indices are on the axes of each space group's standard setting. Each crystal was relaxed beforehand in r²SCAN+rVV10 in VASP. The learned potential PET-MAD ranked its faces and endings, and with D3 chose the arrangement, and but for magnetic metals and some other magnets set the film's thinning and inner displacements and each slab's far face, which DFT holds as they are. r²SCAN+rVV10 in our DFT code (PAW, 480 eV, dipole correction) relaxed up to 6 Å on each side of the interface, and the same atoms of each slab alone, for up to three pairs of endings. The values are those of the pair with the highest work of separation less the cost of its two cuts, which is the potential's less what the bare slabs gain in DFT. Band edges are those of the unstrained bulk crystals in HSE06, plus any spin–orbit shift from r²SCAN in VASP, lined up by the atoms' potentials in each slab's middle, and followed to the interface along any field there.", "check_against_measurements": {"summary": "The barriers were compared with published measurements on 249 pairs, whatever face was measured and with a pair's two barriers related by its measured gap, and were 0.45 eV off for electrons and 0.53 for holes (root mean square), with the largest misses on wide gaps. Their differences between two substrates under one metal beat predicting none, though for electrons only narrowly without the gaps of over 5 eV, but those between two metals on one substrate didn't: they were 0.44 eV off against 0.38, though 70% of those measured at 0.2 eV or more had the right sign. The works were compared with those of 62 pairs, mostly from liquid drops on ceramics or glass and then raised by 28% (the median by which the solid metals' calculated surface energies exceed their liquids' measured surface tensions), and were 0.76 J/m² too high on average, most of all on nitrides, SiC and diamond, and their differences were worse than predicting none (1.04 against 0.54 J/m²). The dipole is unchecked. Where two metals' barriers were calculated to differ by 0.65 eV or more, the measured difference was typically a third of that, so a ranking of metals is the calculation's, and may not hold in real contacts. The 25 electron barriers that were calculated at 0.6 eV or less, with 1.5 eV or more for holes, were 0.5 eV too low on average. About a fifth of the library was added after this comparison: most of its magnets, ordered alloys and semimetals, every crystal of over 24 atoms, and those with Pr, Nd or a noble gas. Eleven electron barriers with those metals, seven of them Cr's, were then 0.77 eV off, or 0.43 without Cr on BN, which was 2.2 eV too low. Three more were stopped unfinished.", "properties": {"electron barrier": {"bar": "missed, with an error in a change of substrate of 0.63 eV, against a bar of 0.40 and 1.31 for predicting no change", "least_change_taken_as_resolved": "0.65 eV"}, "hole barrier": {"bar": "missed, with an error in a change of substrate of 0.80 eV, against a bar of 0.40 and 1.71 for predicting no change", "least_change_taken_as_resolved": "0.8 eV"}}, "failed": {"a barrier's change between two metals on one substrate": "an error of 0.44 eV, against a bar of 0.40 and 0.38 for predicting no change", "work of separation": "an error in a change of 1.04 J/m², against a bar of 0.45 and 0.54 for predicting no change"}}, "known_limit": "Against measurements of liquid metals on crystals with a gap, this method's works of separation did worse than predicting no change. They are those of ideal, clean faces, and can be many times the measured ones, above all on diamond, SiC and nitrides. Our DFT code often warns that a k-mesh, which is shifted off Γ, lacks the crystal's symmetry. For 107 bulk crystals with that warning, the HSE06 gaps were within 0.1 eV of VASP's. Its effect on the slabs is untested.", "warnings": ["Only those faces of Y₂SiO₅ that have small cells were tried, so it may have one of lower energy.", "Nothing tests how far the two crystals would react in time, or whether this interface could be grown. Other faces, endings or oxygen contents can give very different values."], "caution": "Some of these results are doubtful; see the notes after them.", "substrate": {"formula": "Y2SiO5", "space_group": "C2/c", "lattice_lengths_A": [14.412, 6.704, 10.377], "face": "(11-1)", "cells_in_the_ending": 1, "outer_planes_before_relaxing": "YO₂, YSiO₃ at 0.9 Å, Y₂O at 1.6 Å, O₂ at 2.1 Å (the cut goes through a plane of YO₃, and leaves it partly filled, with YO₂)", "on_the_relaxed_bare_face": "each element's outermost atom lies at a depth of 0.0 Å for O, 0.3 Å for Y and 1.0 Å for Si", "hse06_gap_eV": 6.56, "r2scan_rvv10_gap_without_spin_orbit_coupling_eV": 5.42, "spin_orbit_coupling_included": true, "bare_ionisation_energy_eV": 6.91, "bare_electron_affinity_eV": 0.35}, "film": {"formula": "Pt", "space_group": "Fm-3m", "lattice_lengths_A": [3.935, 3.935, 3.935], "face": "(111)", "cells_in_the_ending": 1, "outer_planes_before_relaxing": "Pt, Pt at 2.3 Å", "note": "The lattice lengths are the unstrained crystal's, and the bare levels the strained film's.", "bare_work_function_eV": 5.78}, "fit": "12 cells of Pt(111) on 1 of Y₂SiO₅(11-1), with [01-1] along [1-10], in 75.9 Å² and 200 atoms; the film is strained by −0.9% and −4.9% in the plane and +3.9% along its normal", "values": {"electron_barrier_eV": 3.73, "hole_barrier_eV": 2.83, "work_of_separation_J_per_m2": 1.24, "shortest_distance_across_A": 2.05, "interface_dipole_eV": 1.7}, "standard_errors": {}, "definitions": {"electron_barrier_eV": "The substrate's conduction edge less the Fermi level.", "hole_barrier_eV": "The Fermi level less the substrate's valence edge.", "work_of_separation_J_per_m2": "The energy to part the interface into two relaxed slabs, with the film still strained.", "shortest_distance_across_A": "The shortest distance between an atom of the substrate and one of the film.", "interface_dipole_eV": "How far joining raises the film's levels against the substrate's, from where a common vacuum level puts them."}, "search": ["the learned potential PET-MAD, with D3's dispersion, relaxed 32 placings, and has a work of separation of 1.30 J/m² for this one", "Y₂SiO₅ ends, before relaxing and in one cell of its face, in YO₂, YSiO₃ at 0.9 Å, Y₂O at 1.6 Å, O₂ at 2.1 Å (the cut goes through a plane of YO₃, and leaves it partly filled, with YO₂)"], "other_endings": [], "bonding": "shortest distance across 2.05 Å (Pt–O, the film's atom first); contacts within 1.17 times their covalent radii and 0.7 Å of both atoms' shortest: Pt–O 2.6 per nm² at 2.05–2.09 Å, Pt–Y 7.9 per nm² at 2.78–3.76 Å", "structure": {"cell_A": [[7.948, 0.0, 0.0], [-0.104, 9.545, 0.0], [0.0, 0.0, 50.4]], "symbols": "O O Y O O Y O Si O Y Y O O O Si O O Si O O O Y Y O Si O Y O O Y O O O O Y O O Y O Si O Y Y O O O Si O O Si O O O Y Y O Si O Y O O Y O O O O Y O O Y O Si O Y Y O O O Si O O Si O O O Y Y O Si O Y O O Y O O O O Y O O Y O Si O Y Y O O O Si O O Si O O O Y Y O Si O Y O O Y O O Pt Pt Pt Pt Pt Pt Pt Pt Pt Pt Pt Pt Pt Pt Pt Pt Pt Pt Pt Pt Pt Pt Pt Pt Pt Pt Pt Pt Pt Pt Pt Pt Pt Pt Pt Pt Pt Pt Pt Pt Pt Pt Pt Pt Pt Pt Pt Pt Pt Pt Pt Pt Pt Pt Pt Pt Pt Pt Pt Pt Pt Pt Pt Pt Pt Pt Pt Pt Pt Pt Pt Pt", "substrate_atoms": 128, "positions_from_the_learned_potential_A": [[3.55, 8.67, 7.3], [0.92, 3.66, 7.47], [4.08, 6.62, 7.62], [0.16, 1.09, 8.4], [2.62, 1.52, 8.08], [1.41, 8.83, 8.17], [5.45, 4.92, 8.09], [1.23, 2.33, 8.32], [2.19, 6.56, 8.5], [4.39, 0.55, 8.88], [0.46, 5.21, 8.94], [7.53, 7.51, 8.94], [4.87, 7.45, 9.45], [5.33, 2.5, 9.44], [5.3, 4.13, 9.5], [1.17, 2.96, 9.87], [2.55, 8.98, 10.0], [6.35, 7.93, 9.99], [6.09, 9.52, 10.21], [6.7, 4.43, 10.35], [4.0, 4.66, 10.34], [3.17, 6.75, 10.86], [7.22, 1.97, 10.76], [1.36, 5.56, 11.02], [2.29, 0.06, 11.48], [6.56, 7.28, 11.46], [2.39, 3.55, 11.6], [0.72, 0.31, 11.65], [3.17, 1.41, 11.65], [7.48, 5.4, 12.27], [2.82, 8.43, 12.41], [0.4, 3.33, 12.53], [6.28, 1.48, 12.77], [3.73, 5.92, 12.93], [7.01, 8.9, 13.01], [3.51, 3.38, 13.62], [5.94, 4.47, 13.62], [4.28, 1.24, 13.65], [0.18, 7.06, 13.73], [4.36, 4.74, 13.86], [5.17, 8.8, 14.22], [7.34, 2.8, 14.42], [3.34, 7.6, 14.47], [2.6, 0.2, 14.78], [7.85, 0.33, 14.94], [0.32, 4.82, 15.13], [0.21, 6.44, 15.23], [4.05, 5.29, 15.38], [5.45, 1.88, 15.49], [1.34, 0.72, 15.64], [1.23, 2.35, 15.74], [1.64, 6.84, 15.93], [6.89, 6.97, 16.09], [6.05, 9.11, 16.4], [2.15, 4.36, 16.46], [4.22, 7.9, 16.65], [5.13, 2.43, 17.01], [1.37, 0.11, 17.14], [5.22, 5.93, 17.22], [3.56, 2.69, 17.25], [5.99, 3.79, 17.25], [2.38, 7.8, 17.86], [5.77, 1.24, 17.94], [3.21, 5.69, 18.1], [1.16, 3.86, 18.36], [6.56, 8.31, 18.52], [2.0, 1.74, 18.6], [6.33, 5.76, 19.21], [0.82, 6.86, 19.21], [7.1, 3.62, 19.24], [3.01, 9.44, 19.32], [7.19, 7.12, 19.45], [0.16, 1.64, 19.81], [2.22, 5.19, 20.01], [6.28, 0.44, 20.06], [5.43, 2.58, 20.37], [2.73, 2.71, 20.53], [3.15, 7.2, 20.72], [3.04, 8.83, 20.83], [6.87, 7.67, 20.97], [0.33, 4.26, 21.08], [4.17, 3.11, 21.23], [4.06, 4.73, 21.33], [4.47, 9.22, 21.52], [1.77, 9.35, 21.68], [1.03, 1.95, 21.99], [4.98, 6.75, 22.05], [7.15, 0.74, 22.24], [0.01, 4.81, 22.6], [4.19, 2.49, 22.73], [0.1, 8.31, 22.81], [6.39, 5.07, 22.84], [0.87, 6.17, 22.84], [5.31, 0.65, 23.45], [0.65, 3.63, 23.53], [6.04, 8.07, 23.69], [3.92, 6.26, 23.91], [1.55, 1.1, 24.09], [4.81, 4.17, 24.14], [1.2, 8.12, 24.82], [3.66, 9.24, 24.81], [1.97, 5.98, 24.87], [5.79, 2.3, 24.94], [2.08, 9.47, 25.02], [3.05, 4.02, 25.43], [5.07, 7.61, 25.68], [1.28, 2.77, 25.63], [0.37, 4.85, 26.24], [5.6, 5.24, 25.95], [6.27, 0.04, 26.19], [6.03, 1.63, 26.4], [1.86, 0.49, 26.53], [3.12, 6.6, 26.66], [6.94, 5.45, 26.88], [7.0, 7.08, 27.01], [7.49, 2.1, 26.94], [4.83, 2.06, 27.42], [4.05, 4.27, 27.53], [-0.05, 9.01, 27.61], [2.24, 3.02, 27.83], [3.14, 7.3, 28.15], [6.52, 4.63, 28.21], [3.12, 0.91, 28.38], [1.76, 8.03, 28.64], [4.21, 8.5, 27.95], [0.25, 3.19, 28.72], [3.51, 5.93, 28.99], [0.74, 1.0, 29.06], [1.94, 1.66, 43.1], [1.92, 3.59, 40.68], [1.95, 0.81, 38.32], [1.93, 3.11, 35.96], [1.93, 5.51, 33.45], [3.22, 5.71, 31.05], [1.89, 6.43, 43.1], [1.87, 8.36, 40.68], [1.9, 5.58, 38.32], [1.88, 7.88, 35.89], [1.93, 0.75, 33.55], [3.29, 0.96, 31.2], [0.54, 8.82, 43.1], [0.62, 1.2, 40.68], [0.55, 7.96, 38.32], [0.62, 0.71, 35.92], [0.61, 3.14, 33.63], [1.92, 3.33, 31.2], [7.24, 1.66, 43.1], [7.22, 3.59, 40.68], [7.25, 0.81, 38.32], [7.23, 3.11, 35.97], [7.2, 5.52, 33.54], [0.55, 5.7, 31.07], [0.59, 4.05, 43.1], [0.57, 5.97, 40.68], [0.6, 3.19, 38.32], [0.58, 5.5, 35.9], [0.56, 7.9, 33.46], [1.84, 8.06, 31.02], [7.18, 6.43, 43.1], [7.17, 8.36, 40.68], [7.2, 5.58, 38.32], [7.18, 7.87, 35.89], [7.26, 0.75, 33.49], [0.62, 0.9, 31.09], [5.83, 8.82, 43.1], [5.92, 1.2, 40.68], [5.85, 7.96, 38.32], [5.93, 0.71, 35.94], [5.88, 3.12, 33.64], [7.19, 3.34, 31.3], [4.59, 1.66, 43.1], [4.57, 3.59, 40.68], [4.6, 0.81, 38.32], [4.58, 3.11, 35.97], [4.55, 5.52, 33.5], [5.88, 5.7, 31.12], [5.89, 4.05, 43.1], [5.87, 5.97, 40.68], [5.9, 3.19, 38.32], [5.88, 5.5, 35.92], [5.85, 7.91, 33.51], [7.15, 8.08, 31.0], [4.54, 6.43, 43.1], [4.52, 8.36, 40.68], [4.55, 5.58, 38.32], [4.52, 7.88, 35.91], [4.62, 0.74, 33.59], [5.9, 0.94, 31.09], [3.18, 8.82, 43.1], [3.27, 1.2, 40.68], [3.2, 7.96, 38.32], [3.28, 0.71, 35.94], [3.26, 3.12, 33.59], [4.57, 3.32, 31.08], [3.24, 4.05, 43.1], [3.22, 5.97, 40.68], [3.25, 3.19, 38.32], [3.22, 5.5, 35.89], [3.18, 7.93, 33.47], [4.54, 8.12, 31.1]], "relaxed_positions_A": [[3.55, 8.67, 7.3], [0.92, 3.66, 7.47], [4.08, 6.62, 7.62], [0.16, 1.09, 8.4], [2.62, 1.52, 8.08], [1.41, 8.83, 8.17], [5.45, 4.92, 8.09], [1.23, 2.33, 8.32], [2.19, 6.56, 8.5], [4.39, 0.55, 8.88], [0.46, 5.21, 8.94], [7.53, 7.51, 8.94], [4.87, 7.45, 9.45], [5.33, 2.5, 9.44], [5.3, 4.13, 9.5], [1.17, 2.96, 9.87], [2.55, 8.98, 10.0], [6.35, 7.93, 9.99], [6.09, 9.52, 10.21], [6.7, 4.43, 10.35], [4.0, 4.66, 10.34], [3.17, 6.75, 10.86], [7.22, 1.97, 10.76], [1.36, 5.56, 11.02], [2.29, 0.06, 11.48], [6.56, 7.28, 11.46], [2.39, 3.55, 11.6], [0.72, 0.31, 11.65], [3.17, 1.41, 11.65], [7.48, 5.4, 12.27], [2.82, 8.43, 12.41], [0.4, 3.33, 12.53], [6.28, 1.48, 12.77], [3.73, 5.92, 12.93], [7.01, 8.9, 13.01], [3.51, 3.38, 13.62], [5.94, 4.47, 13.62], [4.28, 1.24, 13.65], [0.18, 7.06, 13.73], [4.36, 4.74, 13.86], [5.17, 8.8, 14.22], [7.34, 2.8, 14.42], [3.34, 7.6, 14.47], [2.6, 0.2, 14.78], [7.85, 0.33, 14.94], [0.32, 4.82, 15.13], [0.21, 6.44, 15.23], [4.05, 5.29, 15.38], [5.45, 1.88, 15.49], [1.34, 0.72, 15.64], [1.23, 2.35, 15.74], [1.64, 6.84, 15.93], [6.89, 6.97, 16.09], [6.05, 9.11, 16.4], [2.15, 4.36, 16.46], [4.22, 7.9, 16.65], [5.13, 2.43, 17.01], [1.37, 0.11, 17.14], [5.22, 5.93, 17.22], [3.56, 2.69, 17.25], [5.99, 3.79, 17.25], [2.38, 7.8, 17.86], [5.77, 1.24, 17.94], [3.21, 5.69, 18.1], [1.16, 3.86, 18.36], [6.56, 8.31, 18.52], [2.0, 1.74, 18.6], [6.33, 5.76, 19.21], [0.82, 6.86, 19.21], [7.1, 3.62, 19.24], [3.01, 9.44, 19.32], [7.19, 7.12, 19.45], [0.16, 1.64, 19.81], [2.22, 5.19, 20.01], [6.28, 0.44, 20.06], [5.43, 2.58, 20.37], [2.73, 2.71, 20.53], [3.15, 7.2, 20.72], [3.04, 8.83, 20.83], [6.87, 7.67, 20.97], [0.33, 4.26, 21.08], [4.17, 3.11, 21.23], [4.06, 4.73, 21.33], [4.47, 9.22, 21.52], [1.77, 9.35, 21.68], [1.03, 1.95, 21.99], [4.98, 6.75, 22.05], [7.15, 0.74, 22.24], [0.01, 4.81, 22.6], [4.19, 2.49, 22.73], [0.1, 8.31, 22.81], [6.39, 5.07, 22.84], [0.87, 6.17, 22.84], [5.31, 0.65, 23.45], [0.65, 3.63, 23.53], [6.04, 8.07, 23.69], [3.92, 6.26, 23.92], [1.56, 1.11, 24.09], [4.81, 4.17, 24.14], [1.22, 8.11, 24.79], [3.66, 9.25, 24.83], [1.97, 5.98, 24.86], [5.8, 2.3, 24.94], [2.08, 9.47, 25.02], [3.04, 4.02, 25.43], [5.07, 7.6, 25.67], [1.26, 2.77, 25.62], [0.37, 4.86, 26.26], [5.6, 5.25, 25.95], [6.26, 0.04, 26.21], [6.02, 1.64, 26.4], [1.82, 0.48, 26.53], [3.13, 6.6, 26.66], [6.94, 5.46, 26.89], [7.0, 7.08, 27.0], [7.48, 2.1, 26.97], [4.81, 2.07, 27.41], [4.03, 4.28, 27.52], [-0.08, 9.03, 27.66], [2.24, 3.02, 27.81], [3.13, 7.3, 28.15], [6.51, 4.63, 28.22], [3.08, 0.89, 28.36], [1.76, 8.06, 28.63], [4.22, 8.49, 28.0], [0.27, 3.23, 28.71], [3.46, 5.93, 29.0], [0.77, 1.04, 29.08], [1.96, 1.61, 43.09], [1.94, 3.54, 40.67], [1.97, 0.76, 38.3], [1.95, 3.09, 35.95], [1.94, 5.5, 33.46], [3.24, 5.76, 31.07], [1.9, 6.38, 43.09], [1.89, 8.31, 40.67], [1.92, 5.53, 38.3], [1.9, 7.86, 35.88], [1.96, 0.73, 33.54], [3.31, 1.01, 31.18], [0.55, 8.77, 43.09], [0.64, 1.15, 40.67], [0.57, 7.92, 38.3], [0.64, 0.69, 35.91], [0.63, 3.12, 33.61], [1.93, 3.38, 31.19], [7.26, 1.61, 43.09], [7.24, 3.54, 40.67], [7.27, 0.76, 38.3], [7.25, 3.08, 35.96], [7.23, 5.51, 33.56], [0.56, 5.75, 31.09], [0.61, 4.0, 43.09], [0.59, 5.92, 40.67], [0.62, 3.14, 38.3], [0.6, 5.47, 35.91], [0.57, 7.88, 33.46], [1.85, 8.11, 31.03], [7.2, 6.38, 43.09], [7.19, 8.31, 40.67], [7.22, 5.53, 38.3], [7.2, 7.85, 35.89], [7.29, 0.73, 33.5], [0.64, 0.94, 31.12], [5.85, 8.77, 43.09], [5.94, 1.15, 40.67], [5.87, 7.92, 38.3], [5.95, 0.69, 35.94], [5.91, 3.1, 33.63], [7.2, 3.4, 31.29], [4.61, 1.61, 43.09], [4.59, 3.54, 40.67], [4.62, 0.76, 38.3], [4.6, 3.09, 35.96], [4.57, 5.51, 33.51], [5.89, 5.75, 31.14], [5.9, 4.0, 43.09], [5.89, 5.92, 40.67], [5.92, 3.14, 38.3], [5.9, 5.48, 35.93], [5.87, 7.89, 33.53], [7.15, 8.11, 31.03], [4.55, 6.38, 43.09], [4.54, 8.31, 40.67], [4.57, 5.53, 38.3], [4.54, 7.86, 35.9], [4.63, 0.72, 33.6], [5.92, 0.98, 31.13], [3.2, 8.77, 43.09], [3.29, 1.15, 40.67], [3.22, 7.92, 38.3], [3.3, 0.7, 35.93], [3.28, 3.11, 33.58], [4.58, 3.36, 31.13], [3.26, 4.0, 43.09], [3.24, 5.92, 40.67], [3.27, 3.14, 38.3], [3.24, 5.48, 35.88], [3.21, 7.91, 33.48], [4.54, 8.16, 31.12]], "largest_force_eV_per_A": 0.047}, "notes_on_the_results": {"warnings": ["Y₂SiO₅'s bare levels, and so the dipole, are those of its partly filled plane, and may be far from a real surface's. So may the line-up, where the crystals hardly bond.", "The joined cell has rearranged, moving an atom of Pt in Pt by 2.6 Å, and another search could end elsewhere.", "Alone, the slab of Pt has rearranged, moving an atom of Pt by 1.4 Å, much as in the joined cell. Its bare levels are that slab's, and the work is measured against it.", "In the joined cell, through much of the slab of Pt, some distances between neighbours have changed by about 0.5 Å beyond any strain, so it may no longer have the structure that is named."]}, "run_times": ["structure search with the learned potential PET-MAD and D3 (200 atoms): 479 s on 16 vCPUs (AMD EPYC).", "r²SCAN+rVV10 potentials and edges of a bulk crystal in our DFT code (32 atoms): 22 s on 16 vCPUs (Intel Xeon).", "HSE06 band edges of a bulk crystal in our DFT code (32 atoms): 7 s on 60 vCPUs (AMD EPYC).", "r²SCAN+rVV10 relaxation of a slab in our DFT code, 3 runs (72 to 200 atoms): 134 to 1,047 s each on 16 vCPUs (Intel Xeon).", "r²SCAN+rVV10 single point of a slab in our DFT code (200 atoms): 279 s on 60 vCPUs (AMD EPYC).", "r²SCAN+rVV10 single point of a slab in our DFT code, 2 runs (72 to 128 atoms): 74 to 108 s each on 16 vCPUs (AMD EPYC, Intel Xeon)."]}